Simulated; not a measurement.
{"formula": "Fr2TlScF6", "space_group": "Fm-3m", "property": "Bader charges", "method": {"name": "r²SCAN, with Bader's analysis of the density", "program": "our DFT code", "known_error": "In our tests on over 100 crystals, our DFT code's and VASP's mean charges of an element differed by 0.01 e in the median, and by about 0.3 e at most, in perchlorates, where our DFT code's match a calculation with all the electrons."}, "notes": ["A Bader charge is not an oxidation state: in a salt it's usually smaller, and in an alloy it also counts how the atoms share the space.", "Our own script averages the atoms' charges, and gives any maximum of the density on a bond between two like atoms of a non-metal or metalloid to those atoms.", "The values leave out spin–orbit coupling.", "The remaining notes are on the crystal's structure and ground state.", "Nearly all the compounds of Fr from which the hull is built are copies of like elements' compounds, so a missing competing phase is likelier than usual.", "The gap of a halide in r²SCAN is typically 25 to 35% too narrow, by our tests.", "With spin–orbit coupling a gap in r²SCAN is usually too narrow, so it needn't be nearer the real one than the gap without."], "structure": {"cell": {"a": 9.441}, "sites": [["Fr", "8c", 0.25, 0.25, 0.25], ["Tl", "4a", 0, 0, 0], ["Sc", "4b", 0.5, 0.5, 0.5], ["F", "24e", 0.2858, 0, 0]], "relaxed_in": "r²SCAN", "starting_structure": "a guess, made by putting other elements into another crystal's structure, with its cell estimated from like compounds, by learned potentials and a fit to DFT's volumes"}, "values": {"mean_charges_e": {"Fr": 0.93, "Tl": 0.87, "Sc": 2.22, "F": -0.83}, "mean_basin_volumes_Å3": {"Fr": 39.2, "Tl": 27.2, "Sc": 8.1, "F": 16.1}}, "ground_state": {"method": "r²SCAN", "program": "our DFT code", "energy_above_hull_meV_per_atom": 0, "magnetic_order": "none"}, "run_times": {"this_property": ["Our DFT code, r²SCAN single point with Bader charges (10 atoms, 6×6×6 k-mesh): 13 s on 4 vCPUs (Intel Xeon)."]}}